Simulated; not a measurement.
{"formula": "Cs4PoO4", "space_group": "P-1", "property": "effective masses", "method": {"name": "r²SCAN+rVV10 without spin–orbit coupling or phonons, as the bare bands' conductivity masses, averaged over each edge's carriers at 300 K", "program": "The DFT code and BoltzTraP2 26.3.1"}, "notes": ["A carrier's mass is the harmonic mean over directions.", "The distance to the next band is the least at one k-point, among the states within 0.1 eV of the edge.", "A density-of-states mass gives the effective density of states at 300 K, and can lie under the conductivity mass where a band isn't parabolic.", "Spin–orbit coupling on its heavy atoms can change the masses markedly.", "Values are capped at 50 mₑ. A heavier mass is only rough, and the interpolation's noise can make it far too light.", "Coordinates of k are in the reciprocal axes of the conventional cell.", "The remaining notes are on the crystal's structure and ground state.", "Nearly all the compounds of Po from which the hull is built are copies of like elements' compounds, so a missing competing phase is likelier than usual."], "caution": "Some of these results are doubtful; see the notes after them.", "values": {"electron_mass_mₑ": 4.0, "electron_masses_by_direction_mₑ": {"at 16° from the normal to the ab plane": 2.7, "at 12° from a": 3.2, "at 5° from the normal to the ac plane": 13}, "electron_density_of_states_mass_mₑ": 4.1, "effective_density_of_conduction_states_at_300_K_per_cm3": 2.1e+20, "conduction_bottom_at": "zone-boundary point k = (0.5, 0.5, 0)", "distance_to_the_next_conduction_band_eV": 0.23, "hole_mass_mₑ": 20, "hole_masses_by_direction_mₑ": {"at 12° from [1−1−1]": 11, "at 10° from [1−11]": 22, "at 16° from [110]": "over 50"}, "hole_density_of_states_mass_mₑ": 14, "effective_density_of_valence_states_at_300_K_per_cm3": 1.3e+21, "valence_top_at": "zone-boundary point k = (0, 0.5, 0)", "distance_to_the_next_valence_band_eV": 0.01}, "structure": {"cell": {"a": 7.279, "b": 7.276, "c": 10.476, "alpha": 74.53, "beta": 71.29, "gamma": 63.75}, "sites": [["Cs", "2i", 0.0226, 0.2139, 0.0467], ["Cs", "2i", 0.0773, 0.2546, 0.666], ["Cs", "2i", 0.2526, 0.7242, 0.5532], ["Cs", "2i", 0.4769, 0.6703, 0.1283], ["Po", "2i", 0.3634, 0.184, 0.2789], ["O", "2i", 0.1705, 0.0166, 0.2968], ["O", "2i", 0.2027, 0.4187, 0.1518], ["O", "2i", 0.3194, 0.4049, 0.398], ["O", "2i", 0.352, 0.89, 0.8688]], "relaxed_in": "r²SCAN+rVV10", "starting_structure": "a guess, made by putting other elements into another crystal's structure, with its cell estimated from like compounds, by learned potentials and a fit to DFT's volumes"}, "ground_state": {"method": "r²SCAN+rVV10", "program": "dft", "energy_above_hull_meV_per_atom": 0, "magnetic_order": "none"}, "notes_on_the_results": {"notes": ["Holes, whose edge lies at the zone-boundary point k = (0, 0.5, 0): 10.7 mₑ at 12° from [1−1−1], 22.2 at 10° from [1−11] and 78 at 16° from [110], with a harmonic mean of 19.8. Their density-of-states mass, with all bands and valleys, is 14.2 mₑ. At the edge's own wavevector, the next band lies 0.10 eV lower. Among the states within 0.1 eV of the edge, that vertical distance falls to about 0.01 eV.", "The remaining notes are on the crystal's structure and ground state.", "Spin–orbit coupling narrows the gap in r²SCAN+rVV10 little, if at all. In our tests on such compounds of Pb, Bi or Po, that gap was typically 20 to 30% narrower than HSE06's, which may itself be too wide."], "on_the_method": {"known_error": "We have no test on bands as narrow as its electrons' and holes', whose masses depend strongly on the functional, and whose real carriers often hop as small polarons."}}, "run_times": {"this_property": ["r²SCAN+rVV10 single point with band energies, 6 runs (18 atoms, 24 k-points): from 15 s (bands at 1 k-point) to 1.7 min (bands at 320 k-points) on 16 vCPUs (Intel Xeon), summing to 5.0 min.", "BoltzTraP2, band interpolation and Boltzmann transport (18 atoms, 4 bands, 333 irreducible k-points): 5 s on 4 vCPUs (AMD EPYC).", "Together these used 81 vCPU-minutes."]}}